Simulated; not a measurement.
{"series": "The cleavage of cubic perovskite crystals on (1 1 0)", "what_changes": "the crystal", "about": "These values are gathered from the members' own records, and the series may have further members that aren't given here. A pair of members is compared in the methods that have both. The methods disagree on it if two put it in opposite orders, each by more than any stated margin, and it's otherwise too close to tell if one is within that margin. Signs are counted likewise. A percentage is null where the mean size is within the margin. Agreement between methods doesn't show that they're right.", "quantities": [{"quantity": "the lowest relaxed work of separation, in J/m²", "methods_and_checks": ["The work of separation is the energy to part the crystal at a cut, per unit area, and so is the sum of the two new faces' energies. The rigid one moves the two sides apart with no atom relaxed, and the traction is its slope with the opening. r²SCAN relaxed a member in VASP 6.6.1 (a patched build), and any other functional is a single point on its structures, strained to its own lattice but for HSE06 and r²SCAN+rVV10. On the cases calculated so far, the main method missed its check against published measurements, most of them taken from abstracts or at second hand: Griffith's toughness was off by 31% (0.18 MPa√m) at the median of 37 measured planes of brittle crystals, and too low in 25, and the order was right in 92% of the pairs whose measurements differ by over 30%. The plane of lowest toughness was one that is seen to cleave most readily in 36 of 47 crystals."], "members": [{"member": "KTaO3", "note": "The narrow slab's relaxation reaches its held middle, whose bonds changed by up to 2.0% and whose forces reach 0.6 eV/Å. So a thicker slab may give a lower work.", "r2SCAN": 2.3, "PBEsol": 2.08, "r2SCAN+rVV10": 2.76, "HSE06": 1.848}, {"member": "SrTiO3", "note": "In r²SCAN this structure is unstable, or nearly so, even with no load: its lowest phonon is 2.88i THz at Γ, and its stiffness's least eigenvalue 123 GPa. So the values are those of a crystal that may distort only as far as its cell and symmetry allow. The narrow slab's relaxation reaches its held middle, whose bonds changed by up to 2.0% and whose forces reach 0.6 eV/Å. So a thicker slab may give a lower work. The wider slab's relaxation reaches its held middle, whose bonds changed by up to 3.1% and whose forces reach 0.6 eV/Å. So a thicker slab may give a lower work.", "r2SCAN": 2.47, "PBEsol": 2.26, "r2SCAN+rVV10": 2.91, "HSE06": 2.22}, {"member": "BaZrO3", "r2SCAN": 2.7, "PBEsol": 2.48, "r2SCAN+rVV10": 3.09, "HSE06": 2.48}, {"member": "BaSnO3", "note": "The wider slab's relaxation reaches its held middle, whose bonds changed by up to 3.5% and whose forces reach 0.5 eV/Å. So a thicker slab may give a lower work.", "r2SCAN": 2.83, "PBEsol": 2.55, "r2SCAN+rVV10": 3.27, "HSE06": 2.58}], "agreement": {"margin": 0.03, "all methods": {"on_each_member's_sign": {"agree": 4, "disagree": 0}, "on_each_pair's_order": {"agree": 6, "disagree": 0}}, "PBEsol against r2SCAN": {"on_each_member's_sign": {"agree": 4, "disagree": 0}, "on_each_pair's_order": {"agree": 6, "disagree": 0}, "mean_difference": -0.233, "mean_absolute_difference_as_percent_of_the_mean_size": 9.0, "mean_absolute_difference_in_changes_between_members_as_percent_of_their_mean_size": 11.5}, "r2SCAN+rVV10 against r2SCAN": {"on_each_member's_sign": {"agree": 4, "disagree": 0}, "on_each_pair's_order": {"agree": 6, "disagree": 0}, "mean_difference": 0.432, "mean_absolute_difference_as_percent_of_the_mean_size": 16.8, "mean_absolute_difference_in_changes_between_members_as_percent_of_their_mean_size": 11.5}, "HSE06 against r2SCAN": {"on_each_member's_sign": {"agree": 4, "disagree": 0}, "on_each_pair's_order": {"agree": 6, "disagree": 0}, "mean_difference": -0.293, "mean_absolute_difference_as_percent_of_the_mean_size": 11.4, "mean_absolute_difference_in_changes_between_members_as_percent_of_their_mean_size": 38.2}}}, {"quantity": "the rigid work of separation, in J/m²", "methods_and_checks": ["The work of separation is the energy to part the crystal at a cut, per unit area, and so is the sum of the two new faces' energies. The rigid one moves the two sides apart with no atom relaxed, and the traction is its slope with the opening. r²SCAN relaxed a member in VASP 6.6.1 (a patched build), and any other functional is a single point on its structures, strained to its own lattice but for HSE06 and r²SCAN+rVV10. On the cases calculated so far, the main method missed its check against published measurements, most of them taken from abstracts or at second hand: Griffith's toughness was off by 31% (0.18 MPa√m) at the median of 37 measured planes of brittle crystals, and too low in 25, and the order was right in 92% of the pairs whose measurements differ by over 30%. The plane of lowest toughness was one that is seen to cleave most readily in 36 of 47 crystals."], "members": [{"member": "KTaO3", "note": "The narrow slab's relaxation reaches its held middle, whose bonds changed by up to 2.0% and whose forces reach 0.6 eV/Å. So a thicker slab may give a lower work.", "r2SCAN": 4.93, "PBEsol": 4.6, "r2SCAN+rVV10": 5.33}, {"member": "SrTiO3", "note": "In r²SCAN this structure is unstable, or nearly so, even with no load: its lowest phonon is 2.88i THz at Γ, and its stiffness's least eigenvalue 123 GPa. So the values are those of a crystal that may distort only as far as its cell and symmetry allow. The narrow slab's relaxation reaches its held middle, whose bonds changed by up to 2.0% and whose forces reach 0.6 eV/Å. So a thicker slab may give a lower work. The wider slab's relaxation reaches its held middle, whose bonds changed by up to 3.1% and whose forces reach 0.6 eV/Å. So a thicker slab may give a lower work.", "r2SCAN": 4.77, "PBEsol": 4.47, "r2SCAN+rVV10": 5.21}, {"member": "BaZrO3", "r2SCAN": 4.62, "PBEsol": 4.36, "r2SCAN+rVV10": 5.02}, {"member": "BaSnO3", "note": "The wider slab's relaxation reaches its held middle, whose bonds changed by up to 3.5% and whose forces reach 0.5 eV/Å. So a thicker slab may give a lower work.", "r2SCAN": 4.02, "PBEsol": 3.68, "r2SCAN+rVV10": 4.45}], "agreement": {"margin": 0.03, "all methods": {"on_each_member's_sign": {"agree": 4, "disagree": 0}, "on_each_pair's_order": {"agree": 6, "disagree": 0}}, "PBEsol against r2SCAN": {"on_each_member's_sign": {"agree": 4, "disagree": 0}, "on_each_pair's_order": {"agree": 6, "disagree": 0}, "mean_difference": -0.307, "mean_absolute_difference_as_percent_of_the_mean_size": 6.7, "mean_absolute_difference_in_changes_between_members_as_percent_of_their_mean_size": 9.4}, "r2SCAN+rVV10 against r2SCAN": {"on_each_member's_sign": {"agree": 4, "disagree": 0}, "on_each_pair's_order": {"agree": 6, "disagree": 0}, "mean_difference": 0.418, "mean_absolute_difference_as_percent_of_the_mean_size": 9.1, "mean_absolute_difference_in_changes_between_members_as_percent_of_their_mean_size": 5.2}}}, {"quantity": "the peak of the rigid traction, in GPa", "methods_and_checks": ["The work of separation is the energy to part the crystal at a cut, per unit area, and so is the sum of the two new faces' energies. The rigid one moves the two sides apart with no atom relaxed, and the traction is its slope with the opening. r²SCAN relaxed a member in VASP 6.6.1 (a patched build), and any other functional is a single point on its structures, strained to its own lattice but for HSE06 and r²SCAN+rVV10. On the cases calculated so far, the main method missed its check against published measurements, most of them taken from abstracts or at second hand: Griffith's toughness was off by 31% (0.18 MPa√m) at the median of 37 measured planes of brittle crystals, and too low in 25, and the order was right in 92% of the pairs whose measurements differ by over 30%. The plane of lowest toughness was one that is seen to cleave most readily in 36 of 47 crystals."], "members": [{"member": "KTaO3", "note": "The narrow slab's relaxation reaches its held middle, whose bonds changed by up to 2.0% and whose forces reach 0.6 eV/Å. So a thicker slab may give a lower work.", "r2SCAN": 34.5, "PBEsol": 32.7, "r2SCAN+rVV10": 35.8}, {"member": "SrTiO3", "note": "In r²SCAN this structure is unstable, or nearly so, even with no load: its lowest phonon is 2.88i THz at Γ, and its stiffness's least eigenvalue 123 GPa. So the values are those of a crystal that may distort only as far as its cell and symmetry allow. The narrow slab's relaxation reaches its held middle, whose bonds changed by up to 2.0% and whose forces reach 0.6 eV/Å. So a thicker slab may give a lower work. The wider slab's relaxation reaches its held middle, whose bonds changed by up to 3.1% and whose forces reach 0.6 eV/Å. So a thicker slab may give a lower work.", "r2SCAN": 31.9, "PBEsol": 30.6, "r2SCAN+rVV10": 33.3}, {"member": "BaZrO3", "r2SCAN": 28.7, "PBEsol": 27.9, "r2SCAN+rVV10": 30.0}, {"member": "BaSnO3", "note": "The wider slab's relaxation reaches its held middle, whose bonds changed by up to 3.5% and whose forces reach 0.5 eV/Å. So a thicker slab may give a lower work.", "r2SCAN": 26.1, "PBEsol": 24.1, "r2SCAN+rVV10": 27.4}], "agreement": {"margin": 0.3, "all methods": {"on_each_member's_sign": {"agree": 4, "disagree": 0}, "on_each_pair's_order": {"agree": 6, "disagree": 0}}, "PBEsol against r2SCAN": {"on_each_member's_sign": {"agree": 4, "disagree": 0}, "on_each_pair's_order": {"agree": 6, "disagree": 0}, "mean_difference": -1.47, "mean_absolute_difference_as_percent_of_the_mean_size": 4.9, "mean_absolute_difference_in_changes_between_members_as_percent_of_their_mean_size": 14.4}, "r2SCAN+rVV10 against r2SCAN": {"on_each_member's_sign": {"agree": 4, "disagree": 0}, "on_each_pair's_order": {"agree": 6, "disagree": 0}, "mean_difference": 1.32, "mean_absolute_difference_as_percent_of_the_mean_size": 4.4, "mean_absolute_difference_in_changes_between_members_as_percent_of_their_mean_size": 1.1}}}, {"quantity": "Griffith's toughness at its least, in MPa√m", "methods_and_checks": ["The work of separation is the energy to part the crystal at a cut, per unit area, and so is the sum of the two new faces' energies. The rigid one moves the two sides apart with no atom relaxed, and the traction is its slope with the opening. r²SCAN relaxed a member in VASP 6.6.1 (a patched build), and any other functional is a single point on its structures, strained to its own lattice but for HSE06 and r²SCAN+rVV10. On the cases calculated so far, the main method missed its check against published measurements, most of them taken from abstracts or at second hand: Griffith's toughness was off by 31% (0.18 MPa√m) at the median of 37 measured planes of brittle crystals, and too low in 25, and the order was right in 92% of the pairs whose measurements differ by over 30%. The plane of lowest toughness was one that is seen to cleave most readily in 36 of 47 crystals."], "members": [{"member": "KTaO3", "note": "The narrow slab's relaxation reaches its held middle, whose bonds changed by up to 2.0% and whose forces reach 0.6 eV/Å. So a thicker slab may give a lower work.", "r2SCAN": 0.88}, {"member": "BaZrO3", "r2SCAN": 0.84}, {"member": "BaSnO3", "note": "The wider slab's relaxation reaches its held middle, whose bonds changed by up to 3.5% and whose forces reach 0.5 eV/Å. So a thicker slab may give a lower work.", "r2SCAN": 0.87}]}]}